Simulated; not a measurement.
{"material": "Pm-3m LaAlO₃(110) on Pm-3m Sr₃BiN(110)", "family": "junctions of semiconductors and insulators", "design": {"substrate": "Sr3BiN", "film": "LaAlO3 Pm-3m", "fit": 1}, "method": "One abrupt interface between two stoichiometric slabs in vacuum, at 0 K, with the film strained to the substrate. Indices are on the axes of each space group's standard setting. Each crystal was relaxed beforehand in r²SCAN+rVV10 in VASP. The learned potential PET-MAD ranked its faces and endings, and with D3 chose the arrangement, and but for magnetic metals and some other magnets set the film's thinning and inner displacements and each slab's far face, which DFT holds as they are. r²SCAN+rVV10 in our DFT code (PAW, 480 eV, dipole correction) relaxed up to 6 Å on each side of the interface, and the same atoms of each slab alone, for up to three pairs of endings. The values are those of the pair with the highest work of separation less the cost of its two cuts, which is the potential's less what the bare slabs gain in DFT. Band edges are those of the unstrained bulk crystals in HSE06, plus any spin–orbit shift, lined up by the atoms' potentials in each slab's middle, and followed to the interface along any field there. The spin–orbit shifts of Sr₃BiN are HSE06's own, on that build. They're how far the whole zone's edges move, against the mean potential, when the coupling is turned on. The spin–orbit shifts of LaAlO₃ are from r²SCAN in VASP.", "check_against_measurements": {"summary": "The valence offsets were compared with published measurements on 103 pairs, whatever face was measured, and the conduction offsets on 40, many of them derived from measured gaps. They were 0.91 and 0.93 eV off (root mean square). Half of the valence offsets were within 0.38 eV, but 19 missed by over 1 eV, and the worst by 3.9 eV. Sorted afterwards, those with a face that is said to be made neutral by a partly filled plane, or with a warning of a field, did no better than predicting no change, and those with a gap of over 6 eV were about 1.2 eV off. The work and the dipole are unchecked. About a fifth of the library was added after this comparison: most of its magnets, ordered alloys and semimetals, every crystal of over 24 atoms, and those with Pr, Nd or a noble gas.", "properties": {"valence offset": {"bar": "missed, with a mean error in a change of 0.92 eV, against a bar of 0.35 and 1.76 for predicting no change", "least_change_taken_as_resolved": "0.95 eV"}, "conduction offset": {"bar": "missed, with a mean error in a change of 0.70 eV, against a bar of 0.35 and 1.42 for predicting no change", "least_change_taken_as_resolved": "0.95 eV"}}}, "warnings": ["Nothing tests how far the two crystals would react in time, or whether this interface could be grown. Other faces, endings or oxygen contents can give very different values."], "caution": "Some of these results are doubtful; see the notes after them.", "substrate": {"formula": "Sr3BiN", "space_group": "Pm-3m", "lattice_lengths_A": [5.209, 5.209, 5.209], "face": "(110)", "cells_in_the_ending": 1, "outer_planes_before_relaxing": "Sr, SrBiN at 1.8 Å (the cut goes through a plane of Sr₂, and leaves it partly filled, with Sr)", "on_the_relaxed_bare_face": "each element's outermost atom lies at a depth of 0.0 Å for Sr, 1.4 Å for N and 1.5 Å for Bi", "hse06_gap_eV": 0.58, "r2scan_rvv10_gap_without_spin_orbit_coupling_eV": 0.55, "spin_orbit_coupling_included": true, "bare_ionisation_energy_eV": 1.77, "bare_electron_affinity_eV": 1.19}, "film": {"formula": "LaAlO3", "space_group": "Pm-3m", "lattice_lengths_A": [3.775, 3.775, 3.775], "face": "(110)", "cells_in_the_ending": 1, "outer_planes_before_relaxing": "O, LaAlO at 1.3 Å, O₂ at 2.7 Å (the cut goes through a plane of O₂, and leaves it partly filled, with O)", "on_the_relaxed_bare_face": "each element's outermost atom lies at a depth of 0.0 Å for O, 1.0 Å for La and 1.1 Å for Al", "note": "The lattice lengths are the unstrained crystal's, and the bare levels the strained film's.", "hse06_gap_eV": 4.87, "r2scan_rvv10_gap_without_spin_orbit_coupling_eV": 4.0, "spin_orbit_coupling_included": true, "bare_ionisation_energy_eV": 7.57, "bare_electron_affinity_eV": 2.7}, "fit": "2 cells of LaAlO₃(110) on 1 of Sr₃BiN(110), with [1-10] along [001], in 38.4 Å² and 100 atoms; the film is strained by −2.4% and −2.4% in the plane and +1.4% along its normal", "values": {"valence_offset_eV": -4.28, "conduction_offset_eV": 0.02, "work_of_separation_J_per_m2": 0.79, "shortest_distance_across_A": 2.51, "interface_dipole_eV": 1.53, "alignment": "between types I and II, as the two conduction edges are nearly level"}, "standard_errors": {}, "definitions": {"valence_offset_eV": "The film's valence edge less the substrate's.", "conduction_offset_eV": "The film's conduction edge less the substrate's.", "work_of_separation_J_per_m2": "The energy to part the interface into two relaxed slabs, with the film still strained.", "shortest_distance_across_A": "The shortest distance between an atom of the substrate and one of the film.", "interface_dipole_eV": "How far joining raises the film's levels against the substrate's, from where a common vacuum level puts them."}, "search": ["the learned potential PET-MAD, with D3's dispersion, relaxed 32 placings, and has a work of separation of 0.92 J/m² for this one", "Sr₃BiN ends, before relaxing and in one cell of its face, in Sr, SrBiN at 1.8 Å (the cut goes through a plane of Sr₂, and leaves it partly filled, with Sr)", "LaAlO₃ ends, before relaxing and in one cell of its face, in O, LaAlO at 1.3 Å, O₂ at 2.7 Å (the cut goes through a plane of O₂, and leaves it partly filled, with O)"], "other_endings": [], "bonding": "shortest distance across 2.51 Å (O–Sr, the film's atom first); contacts within 1.17 times their covalent radii and 0.7 Å of both atoms' shortest: O–Sr 7.8 per nm² at 2.51–2.71 Å, La–Bi 2.6 per nm² at 3.62 Å, La–Sr 2.6 per nm² at 4.12 Å", "structure": {"cell_A": [[5.209, 0.0, 0.0], [0.0, 7.367, 0.0], [0.0, 0.0, 56.0]], "symbols": "Sr Sr Bi N Sr Sr Sr Bi N Sr Sr Sr Bi N Sr Sr Sr Bi N Sr Sr Sr Bi N Sr Sr Sr Bi N Sr O La Al O O O La Al O O O La Al O O O La Al O O O La Al O O O La Al O O O La Al O O O La Al O O O La Al O O O La Al O O O La Al O O O La Al O O O La Al O O O La Al O O", "substrate_atoms": 30, "positions_from_the_learned_potential_A": [[2.6, 2.09, 7.27], [0.0, 7.15, 8.59], [0.0, 3.57, 8.8], [2.6, 0.22, 8.66], [2.61, 5.4, 10.33], [2.61, 1.71, 10.68], [0.0, 3.68, 12.35], [0.0, 0.0, 12.35], [2.6, 3.68, 12.35], [2.6, 1.84, 14.19], [2.6, 5.53, 14.19], [0.0, 0.0, 16.04], [0.0, 3.68, 16.04], [2.6, 0.0, 16.04], [2.6, 5.53, 17.88], [2.6, 1.84, 17.88], [0.0, 3.68, 19.72], [0.0, 0.0, 19.72], [2.6, 3.68, 19.72], [2.6, 1.84, 21.56], [2.6, 5.53, 21.56], [0.0, 0.03, 23.43], [5.2, 3.64, 23.32], [2.61, 7.35, 23.33], [2.59, 5.36, 25.06], [2.61, 1.6, 25.5], [5.2, 3.46, 26.93], [0.06, 7.22, 27.12], [2.55, 3.7, 26.83], [2.66, 5.35, 28.62], [3.78, 3.26, 48.73], [4.71, 1.43, 47.73], [2.3, 3.27, 47.64], [1.98, 1.42, 47.87], [0.83, 3.26, 46.43], [3.37, 3.26, 46.19], [2.14, 1.42, 44.94], [4.77, 3.26, 44.98], [4.78, 1.42, 44.97], [3.49, 3.26, 43.58], [0.88, 3.26, 43.65], [4.76, 1.42, 42.27], [2.15, 3.26, 42.27], [2.16, 1.42, 42.27], [0.85, 3.26, 40.92], [3.46, 3.26, 40.92], [2.16, 1.42, 39.57], [4.76, 3.26, 39.57], [4.76, 1.42, 39.57], [3.46, 3.26, 38.21], [0.85, 3.26, 38.21], [4.76, 1.42, 36.86], [2.15, 3.26, 36.86], [2.16, 1.42, 36.86], [0.88, 3.26, 35.45], [3.48, 3.31, 35.52], [2.14, 1.44, 34.18], [4.76, 3.22, 34.11], [4.7, 1.42, 34.23], [3.35, 3.33, 32.9], [0.77, 3.14, 32.58], [4.75, 1.39, 30.75], [2.29, 3.25, 31.47], [2.13, 1.44, 31.12], [3.72, 3.42, 30.25], [3.78, 6.95, 48.73], [4.71, 5.11, 47.73], [2.3, 6.95, 47.64], [1.98, 5.11, 47.87], [0.83, 6.95, 46.43], [3.37, 6.95, 46.19], [2.14, 5.11, 44.94], [4.77, 6.95, 44.98], [4.78, 5.11, 44.97], [3.49, 6.95, 43.58], [0.88, 6.95, 43.65], [4.76, 5.11, 42.27], [2.15, 6.95, 42.27], [2.16, 5.11, 42.27], [0.85, 6.95, 40.92], [3.46, 6.95, 40.92], [2.16, 5.11, 39.57], [4.76, 6.95, 39.57], [4.76, 5.11, 39.57], [3.46, 6.95, 38.21], [0.85, 6.95, 38.21], [4.76, 5.11, 36.86], [2.15, 6.95, 36.86], [2.16, 5.11, 36.86], [0.9, 6.96, 35.43], [3.5, 6.9, 35.55], [2.17, 5.1, 34.29], [4.75, 6.99, 34.12], [4.85, 5.11, 34.09], [3.3, 6.88, 32.96], [0.73, 7.09, 32.55], [4.72, 5.1, 31.61], [2.26, 6.99, 31.53], [1.88, 5.1, 31.18], [3.66, 6.82, 30.37]], "relaxed_positions_A": [[2.6, 2.09, 7.27], [0.0, 7.15, 8.59], [0.0, 3.57, 8.8], [2.6, 0.22, 8.66], [2.61, 5.4, 10.33], [2.61, 1.71, 10.68], [0.0, 3.68, 12.35], [0.0, 0.0, 12.35], [2.6, 3.68, 12.35], [2.6, 1.84, 14.19], [2.6, 5.53, 14.19], [0.0, 0.0, 16.04], [0.0, 3.68, 16.04], [2.6, 0.0, 16.04], [2.6, 5.53, 17.88], [2.6, 1.84, 17.88], [0.0, 3.68, 19.72], [0.0, 0.0, 19.72], [2.6, 3.68, 19.72], [2.6, 1.84, 21.56], [2.6, 5.53, 21.56], [0.0, 0.02, 23.38], [5.2, 3.62, 23.35], [2.61, 7.35, 23.4], [2.59, 5.34, 25.05], [2.62, 1.57, 25.51], [5.2, 3.49, 26.88], [0.06, 7.2, 27.18], [2.54, 3.71, 26.85], [2.67, 5.33, 28.64], [3.77, 3.29, 48.75], [4.7, 1.45, 47.75], [2.29, 3.29, 47.66], [1.97, 1.45, 47.89], [0.82, 3.29, 46.45], [3.36, 3.29, 46.21], [2.12, 1.45, 44.96], [4.75, 3.29, 45.0], [4.76, 1.45, 44.99], [3.48, 3.29, 43.6], [0.87, 3.29, 43.67], [4.75, 1.45, 42.29], [2.14, 3.29, 42.29], [2.14, 1.45, 42.29], [0.84, 3.29, 40.94], [3.44, 3.29, 40.94], [2.14, 1.45, 39.59], [4.74, 3.29, 39.59], [4.75, 1.45, 39.59], [3.44, 3.29, 38.23], [0.84, 3.29, 38.23], [4.75, 1.45, 36.88], [2.14, 3.29, 36.88], [2.14, 1.45, 36.88], [0.87, 3.28, 35.49], [3.47, 3.34, 35.55], [2.11, 1.46, 34.15], [4.75, 3.25, 34.13], [4.69, 1.45, 34.28], [3.36, 3.38, 32.93], [0.82, 3.2, 32.68], [4.73, 1.4, 30.4], [2.3, 3.26, 31.5], [2.11, 1.47, 31.14], [3.72, 3.44, 30.26], [3.77, 6.97, 48.75], [4.7, 5.13, 47.75], [2.29, 6.97, 47.66], [1.97, 5.13, 47.89], [0.82, 6.97, 46.45], [3.36, 6.97, 46.21], [2.12, 5.13, 44.96], [4.75, 6.97, 45.0], [4.76, 5.13, 44.99], [3.48, 6.97, 43.6], [0.87, 6.97, 43.67], [4.75, 5.13, 42.29], [2.14, 6.97, 42.29], [2.14, 5.13, 42.29], [0.84, 6.97, 40.94], [3.44, 6.97, 40.94], [2.14, 5.13, 39.59], [4.74, 6.97, 39.59], [4.75, 5.13, 39.59], [3.44, 6.97, 38.23], [0.84, 6.97, 38.23], [4.75, 5.13, 36.88], [2.14, 6.97, 36.88], [2.14, 5.13, 36.88], [0.9, 6.99, 35.45], [3.51, 6.92, 35.59], [2.14, 5.12, 34.28], [4.74, 7.02, 34.14], [4.84, 5.14, 34.13], [3.28, 6.89, 33.0], [0.73, 7.1, 32.59], [4.75, 5.12, 31.62], [2.25, 7.02, 31.56], [1.88, 5.11, 31.2], [3.63, 6.85, 30.39]], "largest_force_eV_per_A": 0.034}, "notes_on_the_results": {"warnings": ["Sr₃BiN's bare levels, and so the dipole, are those of its partly filled plane, and may be far from a real surface's. So may the line-up, where the crystals hardly bond.", "In the slab of LaAlO₃, the elements' potentials have shifted from the bulk's by amounts that differ by 0.30 eV, and their mean places its edges.", "LaAlO₃'s bare levels, and so the dipole, are those of its partly filled plane, and may be far from a real surface's. So may the line-up, where the crystals hardly bond.", "The comparison with measurements had no search of the whole zone, and took every spin–orbit shift from r²SCAN, so it doesn't test how the edges of Sr₃BiN are found here."]}, "run_times": ["structure search with the learned potential PET-MAD and D3 (100 atoms): 225 s on 16 vCPUs (AMD EPYC).", "r²SCAN+rVV10 potentials and edges of a bulk crystal in our DFT code, 2 runs (5 atoms): 4 to 5 s each on 16 vCPUs (AMD EPYC).", "HSE06 band edges of a bulk crystal in our DFT code, 2 runs (5 atoms): 5 to 6 s each on 16 vCPUs (AMD EPYC).", "r²SCAN+rVV10 relaxation of a slab in our DFT code, 3 runs (30 to 100 atoms): 27 to 382 s each on 16 vCPUs (AMD EPYC, Intel Xeon).", "r²SCAN+rVV10 single point of a slab in our DFT code, 3 runs (30 to 100 atoms): 26 to 214 s each on 16 vCPUs (AMD EPYC, Intel Xeon).", "HSE06 band edges of Sr₃BiN, at listed points and over the zone, in our DFT code (5 atoms): 8 s on 16 vCPUs (AMD EPYC).", "HSE06 band edges of Sr₃BiN over the zone, without and with spin–orbit coupling, each started from r²SCAN, in our DFT code (5 atoms): 65 s on 16 vCPUs (Intel Xeon).", "HSE06 band edges of LaAlO₃, at listed points and over the zone, in our DFT code (5 atoms): 9 s on 16 vCPUs (AMD EPYC)."]}